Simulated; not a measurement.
{"formula": "MgIrGa5", "space_group": "P4/mmm", "property": "Bader charges", "method": {"name": "r²SCAN, with Bader's analysis of the density", "program": "our DFT code", "known_error": "In our tests on over 100 crystals, our DFT code's and VASP's mean charges of an element differed by 0.01 e in the median, and by about 0.3 e at most, in perchlorates, where our DFT code's match a calculation with all the electrons."}, "notes": ["Sites are numbered by element in the order of the structure's list, and are given only where an element's atoms differ by 0.05 e or more.", "A Bader charge is not an oxidation state: in a salt it's usually smaller, and in an alloy it also counts how the atoms share the space.", "Our own script averages the atoms' charges, and gives any maximum of the density on a bond between two like atoms of a non-metal or metalloid to those atoms.", "Electrons between the atoms, as in an electride, count as an atom's unless the density has a maximum there.", "The values leave out spin–orbit coupling."], "caution": "The crystal's structure or ground state is in some doubt; see the notes after the results.", "values": {"mean_charges_e": {"Mg": 1.63, "Ir": -1.51, "Ga": -0.02}, "charges_of_unlike_sites_e": {"Ga1": -0.43, "Ga2": 0.08}, "mean_basin_volumes_Å3": {"Mg": 5.5, "Ir": 23.6, "Ga": 17.8}}, "structure": {"cell": {"a": 4.518, "c": 5.794}, "sites": [["Mg", "1a", 0, 0, 0], ["Ir", "1b", 0, 0, 0.5], ["Ga", "1c", 0.5, 0.5, 0], ["Ga", "4i", 0, 0.5, 0.2786]], "relaxed_in": "r²SCAN", "starting_structure": "a guess, made by putting other elements into a known structure and scaling its cell"}, "ground_state": {"method": "r²SCAN", "program": "our DFT code", "energy_above_hull_meV_per_atom": 68, "magnetic_order": "none"}, "notes_on_the_results": {"notes": ["The remaining notes are on the crystal's structure and ground state.", "The crystal's relaxation moved far from the starting structure."]}, "run_times": {"this_property": ["Our DFT code, r²SCAN single point with Bader charges (7 atoms, 720 k-points): 14 s on 4 vCPUs (AMD EPYC)."]}}